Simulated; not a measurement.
{"formula": "Ca8In2Ge", "space_group": "C2/m", "property": "magnetic ground state among collinear orders", "method": {"name": "r²SCAN", "program": "dft", "known_error": "On metals with no moment on V to Ni or in an f shell in our tests, it told rightly whether a magnet has a net moment or is an antiferromagnet in 4 of 7, gave moments to 7 of 18 that have no magnetic order, and made weak magnets' moments several times too large. Its competing phases and elements may have used any of our builds. Put on one zero, their energies agreed within 0.13 meV per atom in nine of ten, but about one magnetic run in fifty ended in another state."}, "notes": ["The moments are spins alone, and a site's is that within a sphere whose radius is about 0.4 of its atom's shortest bond.", "A label such as Ca1 counts that element's sites, in the structure's order.", "The polarisation is averaged over about 0.1 eV."], "caution": "Some of these results are doubtful; see the notes after them.", "structure": {"cell": {"a": 18.906, "b": 5.411, "c": 7.38, "beta": 110.15}, "sites": [["Ca", "4i", 0.0957, 0, 0.4287], ["Ca", "4i", 0.1574, 0, 0.9522], ["Ca", "4i", 0.2919, 0, 0.7028], ["Ca", "4i", 0.4786, 0, 0.2125], ["In", "4i", 0.323, 0, 0.3035], ["Ge", "2a", 0, 0, 0]], "relaxed_in": "r²SCAN", "starting_structure": "a guess, made by putting other elements into a known structure and scaling its cell"}, "values": {"magnetic_order": "ferromagnetic", "kind_of_order_is_decided_in_this_method": false, "net_moment_μB_per_formula_unit": 1.81, "magnetisation_T": 0.059, "site_moments_μB": {"Ca1": 0.09, "Ca2": 0.05, "Ca3": 0.08, "Ca4": 0.08, "In": -0.04, "Ge": -0.06}, "spin_polarisation_at_fermi_level_percent": 62, "list_of_orders": [{"order": "parallel spins", "energy_meV_per_magnetic_atom": 0}, {"order": "no moments", "energy_meV_per_magnetic_atom": 8.4}]}, "ground_state": {"method": "r²SCAN", "program": "dft", "energy_above_hull_meV_per_atom": 39}, "notes_on_the_results": {"notes": ["By their coarse meshes of k-points, the list's energies can be several meV off.", "The magnetic order is undecided, since a rougher run with opposed spins, which are slight within the atomic spheres, ended near or below parallel spins and wasn't followed up. The values are for the lowest of the other states. DFT often gives a metal weak moments that the real one lacks, so this one's may not be real.", "No state is clearly lower than this one, of those found from seven collinear starts. The list's distances and energies, per Ca or Ge atom, are from rougher runs with fewer k-points, on the structure relaxed from parallel spins. With the full k-points, and relaxed only where that promised a gain, the best other state lies 8.0 meV per Ca or Ge atom higher. One rougher run, whose opposed spins are slight within the atomic spheres, ended 2.6 meV per Ca or Ge atom above parallel spins, and isn't counted among the other states. So parallel spins may lead by less or not at all.", "It isn't a half-metal: the minority spin has a gap of 0.25 eV, but the Fermi level lies 0.29 eV above it."]}}